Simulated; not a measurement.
{"material": "Cmcm HfGe₂(021) on F-43m GaAs(110)", "family": "metals on semiconductors and insulators", "design": {"substrate": "GaAs", "film": "HfGe2", "fit": 1}, "method": "One abrupt interface between two stoichiometric slabs in vacuum, at 0 K, with the film strained to the substrate. Indices are on the axes of each space group's standard setting. Each crystal was relaxed beforehand in r²SCAN+rVV10 in VASP. The learned potential PET-MAD ranked its faces and endings, and with D3 chose the arrangement, and but for magnetic metals and some other magnets set the film's thinning and inner displacements and each slab's far face, which DFT holds as they are. r²SCAN+rVV10 in our DFT code (PAW, 480 eV, dipole correction) relaxed up to 6 Å on each side of the interface, and the same atoms of each slab alone, for up to three pairs of endings. The values are those of the pair with the highest work of separation less the cost of its two cuts, which is the potential's less what the bare slabs gain in DFT. Band edges are those of the unstrained bulk crystals in HSE06, plus any spin–orbit shift from r²SCAN in VASP, lined up by the atoms' potentials in each slab's middle, and followed to the interface along any field there.", "check_against_measurements": {"summary": "The barriers were compared with published measurements on 249 pairs, whatever face was measured and with a pair's two barriers related by its measured gap, and were 0.45 eV off for electrons and 0.53 for holes (root mean square), with the largest misses on wide gaps. Their differences between two substrates under one metal beat predicting none, though for electrons only narrowly without the gaps of over 5 eV, but those between two metals on one substrate didn't: they were 0.44 eV off against 0.38, though 70% of those measured at 0.2 eV or more had the right sign. The works were compared with those of 62 pairs, mostly from liquid drops on ceramics or glass and then raised by 28% (the median by which the solid metals' calculated surface energies exceed their liquids' measured surface tensions), and were 0.76 J/m² too high on average, most of all on nitrides, SiC and diamond, and their differences were worse than predicting none (1.04 against 0.54 J/m²). The dipole is unchecked. Where two metals' barriers were calculated to differ by 0.65 eV or more, the measured difference was typically a third of that, so a ranking of metals is the calculation's, and may not hold in real contacts. The 25 electron barriers that were calculated at 0.6 eV or less, with 1.5 eV or more for holes, were 0.5 eV too low on average. About a fifth of the library was added after this comparison: most of its magnets, ordered alloys and semimetals, every crystal of over 24 atoms, and those with Pr, Nd or a noble gas. Eleven electron barriers with those metals, seven of them Cr's, were then 0.77 eV off, or 0.43 without Cr on BN, which was 2.2 eV too low. Three more were stopped unfinished.", "properties": {"electron barrier": {"bar": "missed, with an error in a change of substrate of 0.63 eV, against a bar of 0.40 and 1.31 for predicting no change", "least_change_taken_as_resolved": "0.65 eV"}, "hole barrier": {"bar": "missed, with an error in a change of substrate of 0.80 eV, against a bar of 0.40 and 1.71 for predicting no change", "least_change_taken_as_resolved": "0.8 eV"}}, "failed": {"a barrier's change between two metals on one substrate": "an error of 0.44 eV, against a bar of 0.40 and 0.38 for predicting no change", "work of separation": "an error in a change of 1.04 J/m², against a bar of 0.45 and 0.54 for predicting no change"}}, "known_limit": "Against measurements of liquid metals on crystals with a gap, this method's works of separation did worse than predicting no change. They are those of ideal, clean faces, and can be many times the measured ones, above all on diamond, SiC and nitrides. Our DFT code often warns that a k-mesh, which is shifted off Γ, lacks the crystal's symmetry. For 107 bulk crystals with that warning, the HSE06 gaps were within 0.1 eV of VASP's. Its effect on the slabs is untested.", "warnings": ["Nothing tests how far the two crystals would react in time, or whether this interface could be grown. Other faces, endings or oxygen contents can give very different values."], "substrate": {"formula": "GaAs", "space_group": "F-43m", "lattice_lengths_A": [5.65, 5.65, 5.65], "face": "(110)", "cells_in_the_ending": 1, "outer_planes_before_relaxing": "GaAs, GaAs at 2.0 Å", "on_the_relaxed_bare_face": "each element's outermost atom lies at a depth of 0.0 Å for As and 0.7 Å for Ga", "hse06_gap_eV": 1.31, "r2scan_rvv10_gap_without_spin_orbit_coupling_eV": 1.02, "spin_orbit_coupling_included": true, "bare_ionisation_energy_eV": 5.17, "bare_electron_affinity_eV": 3.86}, "film": {"formula": "HfGe2", "space_group": "Cmcm", "lattice_lengths_A": [3.78, 14.938, 3.733], "face": "(021)", "cells_in_the_ending": 1, "outer_planes_before_relaxing": "Ge, Ge at 0.4 Å, Hf₂ at 1.2 Å, Ge at 2.1 Å", "on_the_relaxed_bare_face": "each element's outermost atom lies at a depth of 0.0 Å for Ge and 1.1 Å for Hf", "note": "The lattice lengths are the unstrained crystal's, and the bare levels the strained film's.", "bare_work_function_eV": 4.63}, "fit": "3 cells of HfGe₂(021) on 4 of GaAs(110), with [3-12] along [1-1-1], in 90.3 Å² and 168 atoms; the film is strained by −0.4% and −4.3% in the plane and +1.8% along its normal", "values": {"electron_barrier_eV": 0.63, "hole_barrier_eV": 0.67, "work_of_separation_J_per_m2": 0.8, "shortest_distance_across_A": 2.4, "interface_dipole_eV": 0.13}, "standard_errors": {}, "definitions": {"electron_barrier_eV": "The substrate's conduction edge less the Fermi level.", "hole_barrier_eV": "The Fermi level less the substrate's valence edge.", "work_of_separation_J_per_m2": "The energy to part the interface into two relaxed slabs, with the film still strained.", "shortest_distance_across_A": "The shortest distance between an atom of the substrate and one of the film.", "interface_dipole_eV": "How far joining raises the film's levels against the substrate's, from where a common vacuum level puts them."}, "search": ["the learned potential PET-MAD, with D3's dispersion, relaxed 32 placings, and has a work of separation of 0.88 J/m² for this one", "GaAs ends, before relaxing and in one cell of its face, in GaAs, GaAs at 2.0 Å", "HfGe₂ ends, before relaxing and in one cell of its face, in Ge, Ge at 0.4 Å, Hf₂ at 1.2 Å, Ge at 2.1 Å"], "other_endings": [], "bonding": "shortest distance across 2.40 Å (Ge–Ga, the film's atom first); contacts within 1.17 times their covalent radii and 0.7 Å of both atoms' shortest: Ge–Ga 4.4 per nm² at 2.40–2.73 Å, Ge–As 3.3 per nm² at 2.45–2.72 Å, Hf–Ga 3.3 per nm² at 2.81–3.18 Å, Hf–As 3.3 per nm² at 2.81–3.13 Å", "structure": {"cell_A": [[7.99, 5.65, 0.0], [-7.99, 5.65, 0.0], [0.0, 0.0, 50.4]], "symbols": "Ga As Ga As Ga As Ga As Ga As Ga As Ga As Ga As Ga As Ga As Ga As Ga As Ga As Ga As Ga As Ga As Ga As Ga As Ga As Ga As Ga As Ga As Ga As Ga As Ga As Ga As Ga As Ga As Ga As Ga As Ga As Ga As Ga As Ga As Ga As Ga As Ga As Ga As Ga As Ga As Ga As Ga As Ga As Ga As Ga As Ga As Ga As Ga As Ge Ge Hf Hf Ge Ge Ge Ge Hf Hf Ge Ge Ge Ge Hf Hf Ge Ge Ge Ge Hf Hf Ge Ge Ge Ge Hf Hf Ge Ge Ge Ge Hf Hf Ge Ge Ge Ge Hf Hf Ge Ge Ge Ge Hf Hf Ge Ge Ge Ge Hf Hf Ge Ge Ge Ge Hf Hf Ge Ge Ge Ge Hf Hf Ge Ge Ge Ge Hf Hf Ge Ge", "substrate_atoms": 96, "positions_from_the_learned_potential_A": [[-2.0, 8.07, 7.66], [-4.0, 6.88, 6.99], [-4.0, 5.66, 9.14], [5.99, 4.25, 9.24], [-2.0, 8.46, 11.24], [-4.0, 7.04, 11.21], [-3.99, 5.65, 13.22], [5.99, 4.24, 13.22], [-2.0, 8.47, 15.22], [-3.99, 7.06, 15.22], [-3.99, 5.65, 17.22], [5.99, 4.24, 17.22], [-2.0, 8.47, 19.22], [-3.99, 7.06, 19.22], [-3.99, 5.65, 21.21], [5.99, 4.24, 21.21], [-2.0, 8.47, 23.21], [-3.99, 7.06, 23.21], [-4.01, 5.58, 25.14], [-2.0, 9.88, 25.22], [-2.08, 8.35, 27.12], [-4.04, 6.94, 27.14], [-4.17, 5.72, 29.21], [-2.2, 9.72, 29.09], [1.99, 2.42, 7.66], [-0.01, 1.23, 6.99], [-0.0, 0.01, 9.14], [1.99, 4.25, 9.24], [2.0, 2.81, 11.24], [-0.0, 1.39, 11.21], [0.0, 0.0, 13.22], [2.0, 4.24, 13.22], [2.0, 2.82, 15.22], [-0.0, 1.41, 15.22], [0.0, 0.0, 17.22], [2.0, 4.24, 17.22], [2.0, 2.82, 19.22], [0.0, 1.41, 19.22], [-0.0, 0.0, 21.21], [2.0, 4.24, 21.21], [2.0, 2.82, 23.21], [-0.0, 1.41, 23.21], [-0.03, 0.05, 25.21], [2.02, 4.24, 25.2], [2.05, 2.79, 27.16], [-0.03, 1.5, 27.22], [-0.15, 11.0, 28.82], [2.41, 4.45, 28.9], [1.99, 8.07, 7.66], [-0.01, 6.88, 6.99], [-0.0, 5.66, 9.14], [-6.0, 4.25, 9.24], [2.0, 8.46, 11.24], [-0.0, 7.04, 11.21], [0.0, 5.65, 13.22], [-5.99, 4.24, 13.22], [2.0, 8.47, 15.22], [-0.0, 7.06, 15.22], [-0.0, 5.65, 17.22], [2.0, 9.89, 17.22], [2.0, 8.47, 19.22], [0.0, 7.06, 19.22], [-0.0, 5.65, 21.21], [2.0, 9.89, 21.21], [2.0, 8.47, 23.21], [0.0, 7.06, 23.21], [0.03, 5.65, 25.21], [1.96, 9.9, 25.19], [1.96, 8.44, 27.14], [-0.03, 7.04, 27.24], [0.76, 6.18, 29.4], [1.89, 9.76, 29.23], [-2.0, 2.42, 7.66], [3.99, 6.88, 6.99], [3.99, 5.66, 9.14], [-2.0, 4.25, 9.24], [-2.0, 2.81, 11.24], [3.99, 7.04, 11.21], [3.99, 5.65, 13.22], [-2.0, 4.24, 13.22], [-2.0, 2.82, 15.22], [3.99, 7.06, 15.22], [3.99, 5.65, 17.22], [-2.0, 4.24, 17.22], [-2.0, 2.82, 19.22], [3.99, 7.06, 19.22], [3.99, 5.65, 21.21], [-2.0, 4.24, 21.21], [-2.0, 2.82, 23.21], [3.99, 7.06, 23.21], [4.01, 5.66, 25.22], [-1.96, 4.26, 25.22], [-2.05, 2.94, 27.25], [4.03, 7.14, 27.19], [4.26, 6.17, 29.46], [-2.53, 3.91, 29.57], [3.94, 4.24, 43.41], [0.29, 4.25, 43.13], [-2.37, 8.01, 42.24], [2.27, 2.36, 42.03], [-0.44, 2.36, 41.49], [4.17, 4.25, 40.9], [1.8, 4.25, 40.1], [-1.32, 8.01, 39.63], [-4.01, 8.01, 38.9], [0.53, 2.36, 38.62], [5.82, 4.25, 37.94], [2.6, 4.25, 37.54], [0.26, 4.24, 36.66], [-2.96, 8.02, 36.26], [2.36, 2.36, 35.55], [-1.12, 9.89, 35.28], [4.19, 4.28, 34.56], [0.97, 4.28, 34.2], [-1.35, 8.03, 33.26], [-4.54, 7.99, 32.86], [0.67, 2.36, 32.37], [5.27, 4.31, 31.92], [2.53, 4.14, 31.3], [-0.35, 4.17, 30.61], [-4.05, 6.13, 43.41], [0.29, 0.48, 43.13], [-2.37, 4.25, 42.24], [-5.72, 4.25, 42.03], [-0.44, 9.9, 41.49], [-3.82, 6.13, 40.9], [-6.19, 6.13, 40.1], [-1.32, 4.25, 39.63], [-4.01, 4.25, 38.9], [0.53, 9.9, 38.62], [-2.17, 6.13, 37.94], [-5.39, 6.13, 37.54], [0.26, 0.48, 36.66], [-2.96, 4.25, 36.26], [-5.63, 4.24, 35.57], [-1.11, 6.13, 35.26], [-3.78, 6.08, 34.54], [-6.98, 6.07, 34.17], [-1.33, 4.22, 33.15], [-4.7, 4.24, 32.72], [0.61, 9.91, 32.06], [-2.73, 6.09, 31.91], [-5.48, 6.29, 31.24], [-0.96, 0.74, 30.86], [3.94, 8.01, 43.41], [0.29, 8.01, 43.13], [5.62, 6.13, 42.24], [2.27, 6.13, 42.03], [-0.44, 6.13, 41.49], [4.17, 8.01, 40.9], [1.8, 8.01, 40.1], [6.67, 6.13, 39.63], [3.98, 6.13, 38.9], [0.53, 6.13, 38.62], [-2.17, 2.37, 37.94], [2.6, 8.01, 37.54], [0.26, 8.01, 36.66], [5.03, 6.14, 36.26], [2.34, 6.15, 35.56], [-1.11, 2.38, 35.28], [4.19, 8.03, 34.53], [1.02, 8.08, 34.12], [6.63, 6.15, 33.32], [3.33, 6.12, 32.83], [0.63, 6.2, 32.26], [-2.85, 2.33, 31.84], [2.48, 7.82, 30.92], [-1.11, 7.97, 30.7]], "relaxed_positions_A": [[-2.0, 8.07, 7.66], [-4.0, 6.88, 6.99], [-4.0, 5.66, 9.14], [5.99, 4.25, 9.24], [-2.0, 8.46, 11.24], [-4.0, 7.04, 11.21], [-3.99, 5.65, 13.22], [5.99, 4.24, 13.22], [-2.0, 8.47, 15.22], [-3.99, 7.06, 15.22], [-3.99, 5.65, 17.22], [5.99, 4.24, 17.22], [-2.0, 8.47, 19.22], [-3.99, 7.06, 19.22], [-3.99, 5.65, 21.21], [5.99, 4.24, 21.21], [-2.0, 8.47, 23.21], [-3.99, 7.06, 23.21], [-4.02, 5.59, 25.16], [-2.01, 9.86, 25.23], [-2.11, 8.39, 27.2], [-4.03, 6.91, 27.2], [-4.16, 5.61, 29.25], [-2.36, 9.83, 29.1], [1.99, 2.42, 7.66], [-0.01, 1.23, 6.99], [-0.0, 0.01, 9.14], [1.99, 4.25, 9.24], [2.0, 2.81, 11.24], [-0.0, 1.39, 11.21], [0.0, 0.0, 13.22], [2.0, 4.24, 13.22], [2.0, 2.82, 15.22], [0.0, 1.41, 15.22], [0.0, 0.0, 17.22], [2.0, 4.24, 17.22], [2.0, 2.82, 19.22], [0.0, 1.41, 19.22], [0.0, 0.0, 21.21], [2.0, 4.24, 21.21], [2.0, 2.82, 23.21], [0.0, 1.41, 23.21], [-0.06, 0.05, 25.21], [2.01, 4.23, 25.2], [2.06, 2.76, 27.17], [-0.04, 1.49, 27.21], [-0.22, 10.95, 28.81], [2.33, 4.47, 28.88], [1.99, 8.07, 7.66], [-0.01, 6.88, 6.99], [-0.0, 5.66, 9.14], [-6.0, 4.25, 9.24], [2.0, 8.46, 11.24], [-0.0, 7.04, 11.21], [0.0, 5.65, 13.22], [-5.99, 4.24, 13.22], [2.0, 8.47, 15.22], [0.0, 7.06, 15.22], [0.0, 5.65, 17.22], [2.0, 9.89, 17.22], [2.0, 8.47, 19.22], [0.0, 7.06, 19.22], [0.0, 5.65, 21.21], [2.0, 9.89, 21.21], [2.0, 8.47, 23.21], [0.0, 7.06, 23.21], [0.02, 5.66, 25.23], [1.93, 9.93, 25.17], [1.91, 8.49, 27.12], [-0.05, 7.04, 27.26], [0.7, 6.23, 29.47], [1.84, 9.73, 29.27], [-2.0, 2.42, 7.66], [3.99, 6.88, 6.99], [3.99, 5.66, 9.14], [-2.0, 4.25, 9.24], [-2.0, 2.81, 11.24], [3.99, 7.04, 11.21], [3.99, 5.65, 13.22], [-2.0, 4.24, 13.22], [-2.0, 2.82, 15.22], [3.99, 7.06, 15.22], [3.99, 5.65, 17.22], [-2.0, 4.24, 17.22], [-2.0, 2.82, 19.22], [3.99, 7.06, 19.22], [3.99, 5.65, 21.21], [-2.0, 4.24, 21.21], [-2.0, 2.82, 23.21], [3.99, 7.06, 23.21], [4.0, 5.65, 25.22], [-1.98, 4.27, 25.21], [-2.03, 2.94, 27.25], [3.97, 7.21, 27.1], [4.23, 6.25, 29.34], [-2.43, 3.86, 29.61], [4.01, 4.15, 43.46], [0.36, 4.15, 43.18], [-2.3, 7.91, 42.3], [2.34, 2.26, 42.08], [-0.37, 2.26, 41.54], [4.24, 4.15, 40.95], [1.87, 4.15, 40.15], [-1.25, 7.92, 39.68], [-3.94, 7.91, 38.95], [0.6, 2.26, 38.67], [5.89, 4.15, 37.99], [2.67, 4.15, 37.6], [0.33, 4.15, 36.71], [-2.89, 7.92, 36.31], [2.44, 2.26, 35.6], [-1.03, 9.79, 35.33], [4.29, 4.18, 34.59], [1.06, 4.17, 34.23], [-1.24, 7.9, 33.36], [-4.46, 7.89, 32.92], [0.76, 2.27, 32.39], [5.37, 4.13, 31.93], [2.66, 4.03, 31.27], [-0.14, 4.02, 30.53], [-3.98, 6.03, 43.46], [0.36, 0.38, 43.18], [-2.3, 4.15, 42.3], [-5.65, 4.15, 42.08], [-0.37, 9.8, 41.54], [-3.75, 6.03, 40.95], [-6.12, 6.03, 40.15], [-1.25, 4.15, 39.68], [-3.94, 4.15, 38.95], [0.6, 9.8, 38.67], [-2.1, 6.03, 37.99], [-5.32, 6.03, 37.6], [0.33, 0.38, 36.71], [-2.89, 4.15, 36.31], [-5.54, 4.14, 35.61], [-1.03, 6.02, 35.33], [-3.69, 6.0, 34.6], [-6.9, 5.99, 34.22], [-1.24, 4.13, 33.21], [-4.57, 4.14, 32.76], [0.74, 9.81, 32.19], [-2.63, 6.02, 31.97], [-5.4, 6.19, 31.3], [-0.82, 0.6, 30.94], [4.01, 7.91, 43.46], [0.36, 7.91, 43.18], [5.69, 6.03, 42.3], [2.34, 6.03, 42.08], [-0.37, 6.03, 41.54], [4.24, 7.91, 40.95], [1.87, 7.91, 40.15], [6.74, 6.03, 39.68], [4.05, 6.03, 38.95], [0.6, 6.03, 38.67], [-2.1, 2.27, 37.99], [2.67, 7.91, 37.6], [0.33, 7.91, 36.71], [5.1, 6.04, 36.31], [2.44, 6.04, 35.6], [-1.04, 2.28, 35.32], [4.28, 7.94, 34.56], [1.11, 7.94, 34.18], [6.7, 6.03, 33.35], [3.43, 6.02, 32.83], [0.73, 6.07, 32.28], [-2.75, 2.23, 31.88], [2.53, 7.77, 31.03], [-0.94, 7.93, 30.84]], "largest_force_eV_per_A": 0.064}, "run_times": ["structure search with the learned potential PET-MAD and D3 (168 atoms): 242 s on 16 vCPUs (Intel Xeon).", "r²SCAN+rVV10 potentials and edges of a bulk crystal in our DFT code (2 atoms): 9 s on 16 vCPUs (Intel Xeon).", "HSE06 band edges of a bulk crystal in our DFT code (2 atoms): 11 s on 16 vCPUs (Intel Xeon).", "r²SCAN+rVV10 relaxation of a slab in our DFT code, 3 runs (72 to 168 atoms): 76 to 874 s each on 16 vCPUs (AMD EPYC, Intel Xeon).", "r²SCAN+rVV10 single point of a slab in our DFT code (168 atoms): 374 s on 60 vCPUs (Intel Xeon).", "r²SCAN+rVV10 single point of a slab in our DFT code, 2 runs (72 to 96 atoms): 174 to 248 s each on 16 vCPUs (AMD EPYC, Intel Xeon)."]}